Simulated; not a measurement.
{"series": "Thermal ALD from Ru(EtCp)2 and CH3OH", "what_changes": "the film or its face", "about": "These values are gathered from the members' own records, and the series may have further members that aren't given here. A pair of members is compared in the methods that have both. The methods disagree on it if two put it in opposite orders, each by more than any stated margin, and it's otherwise too close to tell if one is within that margin. Signs are counted likewise. A percentage is null where the mean size is within the margin. Agreement between methods doesn't show that they're right.", "quantities": [{"quantity": "the lowest temperature at which one dose of the precursor by itself leaves a C atom a nm² in broken ligands, in K", "methods_and_checks": ["Our own mean-field simulations of thermal ALD on one face of the film, every 25 °C from 50 to 650 °C, with rate constants from plane-wave DFT: rev-vdW-DF2's structures and vibrations, and each functional's single points. Doses are 10 Pa of the precursor for 2 s and 100 Pa of each co-reactant for 10 s. optB88-vdW is close kin to rev-vdW-DF2, and RPBE has no dispersion, which can give a molecule a false barrier to landing. The model has only the film's own surface and buries free carbon only where a quantity says so, so it can miss the decomposition that ends a real window. It assumes that by-products never return, so that an uphill cycle can run, that a dose of Si or B limits itself, and that just one layer of a compound film can react in a cycle, and mixes freely. It also assumes that H and a co-reactant's own species don't crowd the precursor's, though in DFT's layers they do. Many windows rest on that, so a note gives rev-vdW-DF2's value with shared crowding where it differs. Each cycle has its own list of steps, whose choice can change a carbon-bearing precursor's growth hundreds of times, and decide whether there is any. A full layer can jam, since a step's products need their whole size in it, which can give a false lack of growth. Growth can be very sensitive to those sizes: making one residue 7% smaller cut one cycle's a hundredfold, and giving fragments that differ only in H their own sizes, in place of one, moved some onsets by over 200 K, in several functionals alike. Growth counts as the film's where it's near its composition, the precursor doesn't go on depositing with its residues, and no one foreign solid stays favoured, with over one atom a nm² of its foreign elements on the face, through all the doses (in unlimited growth, the precursor's) of the last cycle, or of most of the last ones where they swing. One usually is after some dose, so a real film may be impure. Growth doesn't count as self-limited where a longer dose of the precursor, or of a co-reactant with Al or Zn, was found to raise the deposit steeply, to several layers. All four functionals put every checked deposition from a halide, a carbonyl or RuO4 too far uphill, by about half of its enthalpy's mean size, so a lack of growth, or etching, may be false even where they agree. This model missed our pass mark against published processes (70% of each outcome right, and temperatures within 50 K, better than guessing their median and 75% in order). So did an earlier version, whose cases guided its changes. It ran at its own doses, on flat faces, and is fitted to no case, but wasn't built blind to any. Growth counted, self-limited or not, at any temperature that the paper tried, unless one foreign solid stayed favoured. The figures are rev-vdW-DF2's. Its new cases are too few for a pass. Of 6 processes that grew the metal, it grew it in 3, but all of those are just old cases with one more dose. In 6 that grew an oxide or a nitride, it grew no metal, but nothing else either. For 7 precursors, its temperatures of decomposition were a mean 219 K from the published ones (42% of the absolute temperature; +162 K with its sign), or 120 K (23%; +40 K) if their carbon can become graphite, against 85 K for guessing their median. Many of the published ones are only upper bounds, and one is disputed. On the old cases, which are no test of the changes, it grew the metal in 19 of the 24 that did (RPBE in 4, and rev-vdW-DF2 in 2 if every adsorbate crowds every other), and wrongly in 3 of the 11 that didn't. It was off by 78 K (16%; +58 K) in 18 lowest reported temperatures of growth, against 47 K for guessing, and by 267 K (50%; +255 K) in 8 of decomposition, or 126 K (24%; +37 K) with graphite, against 86 K. Temperatures outside 50 to 650 °C count as those ends, and without graphite 9 of the 15 precursors didn't decompose below 650 °C. Most of the processes that grew the metal burn the ligands of Ru, Rh or Ir, and none confirms the model's growth from a chloride, or of a silicide or an aluminide. The model also missed our pass mark on published processes for Co, Cu, Ni, Pt, W and four nitrides, with no silicide or aluminide among them. They were listed beforehand, but the model was then changed after runs on closely related cycles, and a few weren't calculated. In rev-vdW-DF2 it grew the metal in 13 of 15 that did (7 if every adsorbate crowds every other, and 4 in RPBE), though two of those were only a Cu precursor's own decomposition. The count stayed at 13 until more of nitrogen's steps were added, which made it 14, but that came after these results had been seen, so the gain is no test. It grew the metal in just 2 of 12 more that had been set aside as poorer tests. It grew a conducting nitride in 2 of 10 that did, and only from 450 °C. Of 28 that gave an oxide, another nitride or nothing, it wrongly grew the conductor in 11 (4 with that crowding), and nothing in 14. With O₂ or O₃ as the only co-reactant, all 12 processes of Co, Cu, Ni and W really gave oxides, but it gave the metal in 7. It was off by a mean 122 K (23% of the absolute temperature; +89 K with its sign) in 11 lowest reported temperatures of growth, most of all on the nitrides, against 79 K for guessing their median. In 11 temperatures of decomposition, many only bounds and none on Cu or Ni, it was off by 264 K (51%; +264 K), or 135 K (26%; +84 K) with graphite, against 66 K. Those figures count as 650 °C the 2 that didn't grow below that, and the 7 that didn't decompose (1 with graphite)."], "members": [{"member": "Ru(0001)", "note": "None up to 923 K in RPBE. Perhaps lower in rev-vdW-DF2, r²SCAN+rVV10 and optB88-vdW. The precursor's carbon has no sink in the model's main runs, so any that stays shuts the face, and limits the growth by assumption. A lack of deposition by the precursor alone, or a window's upper end, is therefore no sign that it's stable. In the other limit, if its carbon can also become graphite with no barrier, which may be too easy, the precursor alone first goes on depositing at 250 °C in rev-vdW-DF2. Only bare C atoms and chains become graphite, so any other fragments can jam the face, and delay that by over 100 K.", "rev-vdW-DF2": 323.0, "r²SCAN+rVV10": 323.0, "optB88-vdW": 323.0}, {"member": "Ru(10-11)", "note": "None up to 923 K in RPBE. Perhaps lower in rev-vdW-DF2, r²SCAN+rVV10 and optB88-vdW. The precursor's carbon has no sink in the model's main runs, so any that stays shuts the face, and limits the growth by assumption. A lack of deposition by the precursor alone, or a window's upper end, is therefore no sign that it's stable. In the other limit, if its carbon can also become graphite with no barrier, which may be too easy, the precursor alone first goes on depositing at 325 °C in rev-vdW-DF2. Only bare C atoms and chains become graphite, so any other fragments can jam the face, and delay that by over 100 K.", "rev-vdW-DF2": 323.0, "r²SCAN+rVV10": 323.0, "optB88-vdW": 323.0}, {"member": "Ru(10-15)", "note": "Perhaps lower in rev-vdW-DF2, r²SCAN+rVV10 and optB88-vdW. In the model all sites are alike, and each fragment and top has the best place that was found, so on this face every site can act as the step's edge, and the terraces have no paths of their own. As the precursor lands, a ligand already lets go of much of its hold on the metal, so its binding includes that, and its first barriers aren't those of the whole molecule. Whether a search finds such a form is partly chance, and can make similar precursors' binding differ by over 2 eV. The precursor's carbon has no sink in the model's main runs, so any that stays shuts the face, and limits the growth by assumption. A lack of deposition by the precursor alone, or a window's upper end, is therefore no sign that it's stable. In the other limit, if its carbon can also become graphite with no barrier, which may be too easy, the precursor alone first goes on depositing at 300 °C in rev-vdW-DF2. Only bare C atoms and chains become graphite, so any other fragments can jam the face, and delay that by over 100 K.", "rev-vdW-DF2": 323.0, "r²SCAN+rVV10": 323.0, "optB88-vdW": 323.0, "RPBE": 548.0}], "agreement": {"margin": 25.0, "all methods but RPBE": {"on_each_member's_sign": {"agree": 3, "disagree": 0}, "on_each_pair's_order": {"agree": 0, "disagree": 0, "too_close_to_tell": 3}}, "all methods": {"on_each_member's_sign": {"agree": 3, "disagree": 0}, "on_each_pair's_order": {"agree": 0, "disagree": 0, "too_close_to_tell": 3}}, "r²SCAN+rVV10 against rev-vdW-DF2": {"on_each_member's_sign": {"agree": 3, "disagree": 0}, "on_each_pair's_order": {"agree": 0, "disagree": 0, "too_close_to_tell": 3}, "mean_difference": 0.0, "mean_absolute_difference_as_percent_of_the_mean_size": 0.0, "mean_absolute_difference_in_changes_between_members_as_percent_of_their_mean_size": null}, "optB88-vdW against rev-vdW-DF2": {"on_each_member's_sign": {"agree": 3, "disagree": 0}, "on_each_pair's_order": {"agree": 0, "disagree": 0, "too_close_to_tell": 3}, "mean_difference": 0.0, "mean_absolute_difference_as_percent_of_the_mean_size": 0.0, "mean_absolute_difference_in_changes_between_members_as_percent_of_their_mean_size": null}}}, {"quantity": "the lowest temperature at which the precursor by itself goes on depositing if its carbon can also become graphite with no barrier, in K", "methods_and_checks": ["Our own mean-field simulations of thermal ALD on one face of the film, every 25 °C from 50 to 650 °C, with rate constants from plane-wave DFT: rev-vdW-DF2's structures and vibrations, and each functional's single points. Doses are 10 Pa of the precursor for 2 s and 100 Pa of each co-reactant for 10 s. optB88-vdW is close kin to rev-vdW-DF2, and RPBE has no dispersion, which can give a molecule a false barrier to landing. The model has only the film's own surface and buries free carbon only where a quantity says so, so it can miss the decomposition that ends a real window. It assumes that by-products never return, so that an uphill cycle can run, that a dose of Si or B limits itself, and that just one layer of a compound film can react in a cycle, and mixes freely. It also assumes that H and a co-reactant's own species don't crowd the precursor's, though in DFT's layers they do. Many windows rest on that, so a note gives rev-vdW-DF2's value with shared crowding where it differs. Each cycle has its own list of steps, whose choice can change a carbon-bearing precursor's growth hundreds of times, and decide whether there is any. A full layer can jam, since a step's products need their whole size in it, which can give a false lack of growth. Growth can be very sensitive to those sizes: making one residue 7% smaller cut one cycle's a hundredfold, and giving fragments that differ only in H their own sizes, in place of one, moved some onsets by over 200 K, in several functionals alike. Growth counts as the film's where it's near its composition, the precursor doesn't go on depositing with its residues, and no one foreign solid stays favoured, with over one atom a nm² of its foreign elements on the face, through all the doses (in unlimited growth, the precursor's) of the last cycle, or of most of the last ones where they swing. One usually is after some dose, so a real film may be impure. Growth doesn't count as self-limited where a longer dose of the precursor, or of a co-reactant with Al or Zn, was found to raise the deposit steeply, to several layers. All four functionals put every checked deposition from a halide, a carbonyl or RuO4 too far uphill, by about half of its enthalpy's mean size, so a lack of growth, or etching, may be false even where they agree. This model missed our pass mark against published processes (70% of each outcome right, and temperatures within 50 K, better than guessing their median and 75% in order). So did an earlier version, whose cases guided its changes. It ran at its own doses, on flat faces, and is fitted to no case, but wasn't built blind to any. Growth counted, self-limited or not, at any temperature that the paper tried, unless one foreign solid stayed favoured. The figures are rev-vdW-DF2's. Its new cases are too few for a pass. Of 6 processes that grew the metal, it grew it in 3, but all of those are just old cases with one more dose. In 6 that grew an oxide or a nitride, it grew no metal, but nothing else either. For 7 precursors, its temperatures of decomposition were a mean 219 K from the published ones (42% of the absolute temperature; +162 K with its sign), or 120 K (23%; +40 K) if their carbon can become graphite, against 85 K for guessing their median. Many of the published ones are only upper bounds, and one is disputed. On the old cases, which are no test of the changes, it grew the metal in 19 of the 24 that did (RPBE in 4, and rev-vdW-DF2 in 2 if every adsorbate crowds every other), and wrongly in 3 of the 11 that didn't. It was off by 78 K (16%; +58 K) in 18 lowest reported temperatures of growth, against 47 K for guessing, and by 267 K (50%; +255 K) in 8 of decomposition, or 126 K (24%; +37 K) with graphite, against 86 K. Temperatures outside 50 to 650 °C count as those ends, and without graphite 9 of the 15 precursors didn't decompose below 650 °C. Most of the processes that grew the metal burn the ligands of Ru, Rh or Ir, and none confirms the model's growth from a chloride, or of a silicide or an aluminide. The model also missed our pass mark on published processes for Co, Cu, Ni, Pt, W and four nitrides, with no silicide or aluminide among them. They were listed beforehand, but the model was then changed after runs on closely related cycles, and a few weren't calculated. In rev-vdW-DF2 it grew the metal in 13 of 15 that did (7 if every adsorbate crowds every other, and 4 in RPBE), though two of those were only a Cu precursor's own decomposition. The count stayed at 13 until more of nitrogen's steps were added, which made it 14, but that came after these results had been seen, so the gain is no test. It grew the metal in just 2 of 12 more that had been set aside as poorer tests. It grew a conducting nitride in 2 of 10 that did, and only from 450 °C. Of 28 that gave an oxide, another nitride or nothing, it wrongly grew the conductor in 11 (4 with that crowding), and nothing in 14. With O₂ or O₃ as the only co-reactant, all 12 processes of Co, Cu, Ni and W really gave oxides, but it gave the metal in 7. It was off by a mean 122 K (23% of the absolute temperature; +89 K with its sign) in 11 lowest reported temperatures of growth, most of all on the nitrides, against 79 K for guessing their median. In 11 temperatures of decomposition, many only bounds and none on Cu or Ni, it was off by 264 K (51%; +264 K), or 135 K (26%; +84 K) with graphite, against 66 K. Those figures count as 650 °C the 2 that didn't grow below that, and the 7 that didn't decompose (1 with graphite)."], "members": [{"member": "Ru(0001)", "note": "No temperature can be given in RPBE. With shared crowding, 548 K. The precursor's carbon has no sink in the model's main runs, so any that stays shuts the face, and limits the growth by assumption. A lack of deposition by the precursor alone, or a window's upper end, is therefore no sign that it's stable. In the other limit, if its carbon can also become graphite with no barrier, which may be too easy, the precursor alone first goes on depositing at 250 °C in rev-vdW-DF2. Only bare C atoms and chains become graphite, so any other fragments can jam the face, and delay that by over 100 K.", "rev-vdW-DF2": 523.0, "r²SCAN+rVV10": 523.0, "optB88-vdW": 523.0}, {"member": "Ru(10-11)", "note": "No temperature can be given in RPBE. The precursor's carbon has no sink in the model's main runs, so any that stays shuts the face, and limits the growth by assumption. A lack of deposition by the precursor alone, or a window's upper end, is therefore no sign that it's stable. In the other limit, if its carbon can also become graphite with no barrier, which may be too easy, the precursor alone first goes on depositing at 325 °C in rev-vdW-DF2. Only bare C atoms and chains become graphite, so any other fragments can jam the face, and delay that by over 100 K.", "rev-vdW-DF2": 598.0, "r²SCAN+rVV10": 623.0, "optB88-vdW": 573.0}, {"member": "Ru(10-15)", "note": "In the model all sites are alike, and each fragment and top has the best place that was found, so on this face every site can act as the step's edge, and the terraces have no paths of their own. As the precursor lands, a ligand already lets go of much of its hold on the metal, so its binding includes that, and its first barriers aren't those of the whole molecule. Whether a search finds such a form is partly chance, and can make similar precursors' binding differ by over 2 eV. The precursor's carbon has no sink in the model's main runs, so any that stays shuts the face, and limits the growth by assumption. A lack of deposition by the precursor alone, or a window's upper end, is therefore no sign that it's stable. In the other limit, if its carbon can also become graphite with no barrier, which may be too easy, the precursor alone first goes on depositing at 300 °C in rev-vdW-DF2. Only bare C atoms and chains become graphite, so any other fragments can jam the face, and delay that by over 100 K.", "rev-vdW-DF2": 573.0, "r²SCAN+rVV10": 623.0, "optB88-vdW": 573.0, "RPBE": 773.0}], "agreement": {"margin": 25.0, "all methods but RPBE": {"on_each_member's_sign": {"agree": 3, "disagree": 0}, "on_each_pair's_order": {"agree": 2, "disagree": 0, "too_close_to_tell": 1}}, "all methods": {"on_each_member's_sign": {"agree": 3, "disagree": 0}, "on_each_pair's_order": {"agree": 2, "disagree": 0, "too_close_to_tell": 1}}, "r²SCAN+rVV10 against rev-vdW-DF2": {"on_each_member's_sign": {"agree": 3, "disagree": 0}, "on_each_pair's_order": {"agree": 2, "disagree": 0, "too_close_to_tell": 1}, "mean_difference": 25.0, "mean_absolute_difference_as_percent_of_the_mean_size": 4.4, "mean_absolute_difference_in_changes_between_members_as_percent_of_their_mean_size": 66.7}, "optB88-vdW against rev-vdW-DF2": {"on_each_member's_sign": {"agree": 3, "disagree": 0}, "on_each_pair's_order": {"agree": 2, "disagree": 0, "too_close_to_tell": 1}, "mean_difference": -8.33, "mean_absolute_difference_as_percent_of_the_mean_size": 1.5, "mean_absolute_difference_in_changes_between_members_as_percent_of_their_mean_size": 33.3}}}, {"quantity": "the width of the film's window of self-limited growth up to 400 °C, in K (25 for each temperature in it)", "methods_and_checks": ["Our own mean-field simulations of thermal ALD on one face of the film, every 25 °C from 50 to 650 °C, with rate constants from plane-wave DFT: rev-vdW-DF2's structures and vibrations, and each functional's single points. Doses are 10 Pa of the precursor for 2 s and 100 Pa of each co-reactant for 10 s. optB88-vdW is close kin to rev-vdW-DF2, and RPBE has no dispersion, which can give a molecule a false barrier to landing. The model has only the film's own surface and buries free carbon only where a quantity says so, so it can miss the decomposition that ends a real window. It assumes that by-products never return, so that an uphill cycle can run, that a dose of Si or B limits itself, and that just one layer of a compound film can react in a cycle, and mixes freely. It also assumes that H and a co-reactant's own species don't crowd the precursor's, though in DFT's layers they do. Many windows rest on that, so a note gives rev-vdW-DF2's value with shared crowding where it differs. Each cycle has its own list of steps, whose choice can change a carbon-bearing precursor's growth hundreds of times, and decide whether there is any. A full layer can jam, since a step's products need their whole size in it, which can give a false lack of growth. Growth can be very sensitive to those sizes: making one residue 7% smaller cut one cycle's a hundredfold, and giving fragments that differ only in H their own sizes, in place of one, moved some onsets by over 200 K, in several functionals alike. Growth counts as the film's where it's near its composition, the precursor doesn't go on depositing with its residues, and no one foreign solid stays favoured, with over one atom a nm² of its foreign elements on the face, through all the doses (in unlimited growth, the precursor's) of the last cycle, or of most of the last ones where they swing. One usually is after some dose, so a real film may be impure. Growth doesn't count as self-limited where a longer dose of the precursor, or of a co-reactant with Al or Zn, was found to raise the deposit steeply, to several layers. All four functionals put every checked deposition from a halide, a carbonyl or RuO4 too far uphill, by about half of its enthalpy's mean size, so a lack of growth, or etching, may be false even where they agree. This model missed our pass mark against published processes (70% of each outcome right, and temperatures within 50 K, better than guessing their median and 75% in order). So did an earlier version, whose cases guided its changes. It ran at its own doses, on flat faces, and is fitted to no case, but wasn't built blind to any. Growth counted, self-limited or not, at any temperature that the paper tried, unless one foreign solid stayed favoured. The figures are rev-vdW-DF2's. Its new cases are too few for a pass. Of 6 processes that grew the metal, it grew it in 3, but all of those are just old cases with one more dose. In 6 that grew an oxide or a nitride, it grew no metal, but nothing else either. For 7 precursors, its temperatures of decomposition were a mean 219 K from the published ones (42% of the absolute temperature; +162 K with its sign), or 120 K (23%; +40 K) if their carbon can become graphite, against 85 K for guessing their median. Many of the published ones are only upper bounds, and one is disputed. On the old cases, which are no test of the changes, it grew the metal in 19 of the 24 that did (RPBE in 4, and rev-vdW-DF2 in 2 if every adsorbate crowds every other), and wrongly in 3 of the 11 that didn't. It was off by 78 K (16%; +58 K) in 18 lowest reported temperatures of growth, against 47 K for guessing, and by 267 K (50%; +255 K) in 8 of decomposition, or 126 K (24%; +37 K) with graphite, against 86 K. Temperatures outside 50 to 650 °C count as those ends, and without graphite 9 of the 15 precursors didn't decompose below 650 °C. Most of the processes that grew the metal burn the ligands of Ru, Rh or Ir, and none confirms the model's growth from a chloride, or of a silicide or an aluminide. The model also missed our pass mark on published processes for Co, Cu, Ni, Pt, W and four nitrides, with no silicide or aluminide among them. They were listed beforehand, but the model was then changed after runs on closely related cycles, and a few weren't calculated. In rev-vdW-DF2 it grew the metal in 13 of 15 that did (7 if every adsorbate crowds every other, and 4 in RPBE), though two of those were only a Cu precursor's own decomposition. The count stayed at 13 until more of nitrogen's steps were added, which made it 14, but that came after these results had been seen, so the gain is no test. It grew the metal in just 2 of 12 more that had been set aside as poorer tests. It grew a conducting nitride in 2 of 10 that did, and only from 450 °C. Of 28 that gave an oxide, another nitride or nothing, it wrongly grew the conductor in 11 (4 with that crowding), and nothing in 14. With O₂ or O₃ as the only co-reactant, all 12 processes of Co, Cu, Ni and W really gave oxides, but it gave the metal in 7. It was off by a mean 122 K (23% of the absolute temperature; +89 K with its sign) in 11 lowest reported temperatures of growth, most of all on the nitrides, against 79 K for guessing their median. In 11 temperatures of decomposition, many only bounds and none on Cu or Ni, it was off by 264 K (51%; +264 K), or 135 K (26%; +84 K) with graphite, against 66 K. Those figures count as 650 °C the 2 that didn't grow below that, and the 7 that didn't decompose (1 with graphite)."], "members": [{"member": "Ru(0001)", "note": "The precursor's carbon has no sink in the model's main runs, so any that stays shuts the face, and limits the growth by assumption. A lack of deposition by the precursor alone, or a window's upper end, is therefore no sign that it's stable. In the other limit, if its carbon can also become graphite with no barrier, which may be too easy, the precursor alone first goes on depositing at 250 °C in rev-vdW-DF2. Only bare C atoms and chains become graphite, so any other fragments can jam the face, and delay that by over 100 K.", "rev-vdW-DF2": 0.0, "r²SCAN+rVV10": 0.0, "optB88-vdW": 0.0, "RPBE": 0.0}, {"member": "Ru(10-11)", "note": "The precursor's carbon has no sink in the model's main runs, so any that stays shuts the face, and limits the growth by assumption. A lack of deposition by the precursor alone, or a window's upper end, is therefore no sign that it's stable. In the other limit, if its carbon can also become graphite with no barrier, which may be too easy, the precursor alone first goes on depositing at 325 °C in rev-vdW-DF2. Only bare C atoms and chains become graphite, so any other fragments can jam the face, and delay that by over 100 K.", "rev-vdW-DF2": 0.0, "r²SCAN+rVV10": 0.0, "optB88-vdW": 0.0, "RPBE": 0.0}, {"member": "Ru(10-15)", "note": "In the model all sites are alike, and each fragment and top has the best place that was found, so on this face every site can act as the step's edge, and the terraces have no paths of their own. As the precursor lands, a ligand already lets go of much of its hold on the metal, so its binding includes that, and its first barriers aren't those of the whole molecule. Whether a search finds such a form is partly chance, and can make similar precursors' binding differ by over 2 eV. The precursor's carbon has no sink in the model's main runs, so any that stays shuts the face, and limits the growth by assumption. A lack of deposition by the precursor alone, or a window's upper end, is therefore no sign that it's stable. In the other limit, if its carbon can also become graphite with no barrier, which may be too easy, the precursor alone first goes on depositing at 300 °C in rev-vdW-DF2. Only bare C atoms and chains become graphite, so any other fragments can jam the face, and delay that by over 100 K.", "rev-vdW-DF2": 0.0, "r²SCAN+rVV10": 0.0, "optB88-vdW": 0.0, "RPBE": 0.0}], "agreement": {"margin": 25.0, "all methods but RPBE": {"on_each_member's_sign": {"agree": 0, "disagree": 0, "too_close_to_tell": 3}, "on_each_pair's_order": {"agree": 0, "disagree": 0, "too_close_to_tell": 3}}, "all methods": {"on_each_member's_sign": {"agree": 0, "disagree": 0, "too_close_to_tell": 3}, "on_each_pair's_order": {"agree": 0, "disagree": 0, "too_close_to_tell": 3}}, "r²SCAN+rVV10 against rev-vdW-DF2": {"on_each_member's_sign": {"agree": 0, "disagree": 0, "too_close_to_tell": 3}, "on_each_pair's_order": {"agree": 0, "disagree": 0, "too_close_to_tell": 3}, "mean_difference": 0.0, "mean_absolute_difference_as_percent_of_the_mean_size": null, "mean_absolute_difference_in_changes_between_members_as_percent_of_their_mean_size": null}, "optB88-vdW against rev-vdW-DF2": {"on_each_member's_sign": {"agree": 0, "disagree": 0, "too_close_to_tell": 3}, "on_each_pair's_order": {"agree": 0, "disagree": 0, "too_close_to_tell": 3}, "mean_difference": 0.0, "mean_absolute_difference_as_percent_of_the_mean_size": null, "mean_absolute_difference_in_changes_between_members_as_percent_of_their_mean_size": null}, "RPBE against rev-vdW-DF2": {"on_each_member's_sign": {"agree": 0, "disagree": 0, "too_close_to_tell": 3}, "on_each_pair's_order": {"agree": 0, "disagree": 0, "too_close_to_tell": 3}, "mean_difference": 0.0, "mean_absolute_difference_as_percent_of_the_mean_size": null, "mean_absolute_difference_in_changes_between_members_as_percent_of_their_mean_size": null}}}]}